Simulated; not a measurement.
{"material": "F-43m CdTe(110) on Cc Cu₂GeS₃(010)", "family": "junctions of semiconductors and insulators", "design": {"substrate": "Cu2GeS3", "film": "CdTe", "fit": 1}, "method": "One abrupt interface between two stoichiometric slabs in vacuum, at 0 K, with the film strained to the substrate. Indices are on the axes of each space group's standard setting. Each crystal was relaxed beforehand in r²SCAN+rVV10 in VASP. The learned potential PET-MAD ranked its faces and endings, and with D3 chose the arrangement, and but for magnetic metals and some other magnets set the film's thinning and inner displacements and each slab's far face, which DFT holds as they are. r²SCAN+rVV10 in our DFT code (PAW, 480 eV, dipole correction) relaxed up to 6 Å on each side of the interface, and the same atoms of each slab alone, for up to three pairs of endings. The values are those of the pair with the highest work of separation less the cost of its two cuts, which is the potential's less what the bare slabs gain in DFT. Band edges are those of the unstrained bulk crystals in HSE06, plus any spin–orbit shift from r²SCAN in VASP, lined up by the atoms' potentials in each slab's middle, and followed to the interface along any field there.", "check_against_measurements": {"summary": "The valence offsets were compared with published measurements on 103 pairs, whatever face was measured, and the conduction offsets on 40, many of them derived from measured gaps. They were 0.91 and 0.93 eV off (root mean square). Half of the valence offsets were within 0.38 eV, but 19 missed by over 1 eV, and the worst by 3.9 eV. Sorted afterwards, those with a face that is said to be made neutral by a partly filled plane, or with a warning of a field, did no better than predicting no change, and those with a gap of over 6 eV were about 1.2 eV off. The work and the dipole are unchecked. About a fifth of the library was added after this comparison: most of its magnets, ordered alloys and semimetals, every crystal of over 24 atoms, and those with Pr, Nd or a noble gas.", "properties": {"valence offset": {"bar": "missed, with a mean error in a change of 0.92 eV, against a bar of 0.35 and 1.76 for predicting no change", "least_change_taken_as_resolved": "0.95 eV"}, "conduction offset": {"bar": "missed, with a mean error in a change of 0.70 eV, against a bar of 0.35 and 1.42 for predicting no change", "least_change_taken_as_resolved": "0.95 eV"}}}, "known_limit": "Our DFT code often warns that a k-mesh, which is shifted off Γ, lacks the crystal's symmetry. For 107 bulk crystals with that warning, the HSE06 gaps were within 0.1 eV of VASP's. Its effect on the slabs is untested.", "warnings": ["Nothing tests how far the two crystals would react in time, or whether this interface could be grown. Other faces, endings or oxygen contents can give very different values."], "caution": "Some of these results are doubtful; see the notes after them.", "substrate": {"formula": "Cu2GeS3", "space_group": "Cc", "lattice_lengths_A": [6.401, 11.17, 6.419], "face": "(010)", "cells_in_the_ending": 1, "outer_planes_before_relaxing": "CuGeS₂, Cu₂S₂ at 1.9 Å", "on_the_relaxed_bare_face": "each element's outermost atom lies at a depth of 0.0 Å for S, 0.7 Å for Ge and 0.8 Å for Cu", "hse06_gap_eV": 1.23, "r2scan_rvv10_gap_without_spin_orbit_coupling_eV": 0.46, "spin_orbit_coupling_included": true, "bare_ionisation_energy_eV": 5.76, "bare_electron_affinity_eV": 4.53}, "film": {"formula": "CdTe", "space_group": "F-43m", "lattice_lengths_A": [6.527, 6.527, 6.527], "face": "(110)", "cells_in_the_ending": 1, "outer_planes_before_relaxing": "CdTe, CdTe at 2.3 Å", "on_the_relaxed_bare_face": "each element's outermost atom lies at a depth of 0.0 Å for Te and 0.8 Å for Cd", "note": "The lattice lengths are the unstrained crystal's, and the bare levels the strained film's.", "hse06_gap_eV": 1.29, "r2scan_rvv10_gap_without_spin_orbit_coupling_eV": 1.17, "spin_orbit_coupling_included": true, "bare_ionisation_energy_eV": 5.41, "bare_electron_affinity_eV": 4.12}, "fit": "4 cells of CdTe(110) on 3 of Cu₂GeS₃(010), with [001] along [001], in 116.5 Å² and 224 atoms; the film is strained by −1.3% and −2.1% in the plane and +1.8% along its normal", "values": {"valence_offset_eV": 0.0, "conduction_offset_eV": 0.06, "work_of_separation_J_per_m2": 0.33, "shortest_distance_across_A": 2.59, "interface_dipole_eV": -0.35, "alignment": "between types I and II, as the two valence edges are nearly level"}, "standard_errors": {}, "definitions": {"valence_offset_eV": "The film's valence edge less the substrate's.", "conduction_offset_eV": "The film's conduction edge less the substrate's.", "work_of_separation_J_per_m2": "The energy to part the interface into two relaxed slabs, with the film still strained.", "shortest_distance_across_A": "The shortest distance between an atom of the substrate and one of the film.", "interface_dipole_eV": "How far joining raises the film's levels against the substrate's, from where a common vacuum level puts them."}, "search": ["the learned potential PET-MAD, with D3's dispersion, relaxed 32 placings, and has a work of separation of 0.36 J/m² for this one", "Cu₂GeS₃ ends, before relaxing and in one cell of its face, in CuGeS₂, Cu₂S₂ at 1.9 Å", "CdTe ends, before relaxing and in one cell of its face, in CdTe, CdTe at 2.3 Å"], "other_endings": [], "bonding": "shortest distance across 2.59 Å (Te–Cu, the film's atom first); contacts within 1.17 times their covalent radii and 0.7 Å of both atoms' shortest: Te–Cu 0.9 per nm² at 2.59 Å, Cd–S 2.6 per nm² at 2.60–2.73 Å, Te–Ge 1.7 per nm² at 2.63–2.78 Å, Cd–Ge 0.9 per nm² at 2.72 Å, Cd–Cu 0.9 per nm² at 2.85 Å", "structure": {"cell_A": [[2.096, 6.067, 0.0], [-17.106, 6.067, 0.0], [0.0, 0.0, 57.6]], "symbols": "S S Cu Ge S Cu Cu S Ge Cu S S S S Cu Ge S Cu Cu S Ge Cu S S S S Cu Ge S Cu Cu S Ge Cu S S S S Cu Ge S Cu Cu S Ge Cu S S S S Cu Ge S Cu Cu S Ge Cu S S S S Cu Ge S Cu Cu S Ge Cu S S S S Cu Ge S Cu Cu S Ge Cu S S S S Cu Ge S Cu Cu S Ge Cu S S S S Cu Ge S Cu Cu S Ge Cu S S S S Cu Ge S Cu Cu S Ge Cu S S S S Cu Ge S Cu Cu S Ge Cu S S S S Cu Ge S Cu Cu S Ge Cu S S Cd Te Cd Te Cd Te Cd Te Cd Te Cd Te Cd Te Cd Te Cd Te Cd Te Cd Te Cd Te Cd Te Cd Te Cd Te Cd Te Cd Te Cd Te Cd Te Cd Te Cd Te Cd Te Cd Te Cd Te Cd Te Cd Te Cd Te Cd Te Cd Te Cd Te Cd Te Cd Te Cd Te Cd Te Cd Te Cd Te Cd Te Cd Te Cd Te Cd Te", "substrate_atoms": 144, "positions_from_the_learned_potential_A": [[-8.45, 5.29, 6.66], [-6.32, 2.34, 6.75], [-10.28, 6.31, 7.44], [-8.18, 3.26, 7.34], [-7.45, 8.31, 8.7], [-7.54, 6.01, 8.65], [-9.62, 9.05, 8.73], [-5.34, 5.29, 8.8], [-10.62, 5.94, 10.58], [-8.55, 3.04, 10.61], [-8.5, 5.33, 10.6], [-4.29, 8.29, 10.62], [-5.35, 5.26, 12.47], [-7.45, 8.34, 12.49], [-7.5, 6.07, 12.5], [-9.57, 8.98, 12.53], [-6.38, 2.26, 14.31], [-10.67, 6.07, 14.32], [-8.52, 3.03, 14.37], [-8.53, 5.3, 14.37], [-7.41, 5.95, 16.16], [-9.66, 9.1, 16.19], [-5.3, 5.31, 16.19], [-7.51, 8.29, 16.22], [-8.55, 5.26, 18.06], [-6.35, 2.28, 18.08], [-10.71, 6.07, 18.09], [-6.37, 8.98, 18.11], [-7.48, 8.33, 19.9], [-7.47, 6.07, 19.91], [-9.62, 9.1, 19.95], [-5.33, 5.3, 19.96], [-10.61, 5.95, 21.75], [-6.46, 9.1, 21.77], [-8.5, 5.31, 21.78], [-4.3, 8.29, 21.8], [-5.34, 5.27, 23.67], [-7.45, 8.31, 23.66], [-7.5, 6.03, 23.7], [-9.54, 8.98, 23.67], [-6.38, 2.31, 25.58], [-10.57, 6.08, 25.34], [-6.53, 8.94, 25.67], [-8.54, 5.14, 25.51], [-7.58, 5.88, 27.37], [-9.34, 9.34, 26.89], [-5.41, 5.5, 27.51], [-7.59, 8.13, 27.55], [-2.05, 5.29, 6.66], [0.08, 2.34, 6.75], [-3.88, 6.31, 7.44], [-1.78, 3.26, 7.34], [-3.15, 2.24, 8.7], [-1.13, 6.01, 8.65], [-5.32, 2.99, 8.73], [1.06, 5.29, 8.8], [-4.22, 5.94, 10.58], [-2.15, 3.04, 10.61], [-2.1, 5.33, 10.6], [0.01, 2.22, 10.62], [1.05, 5.26, 12.47], [-3.15, 2.28, 12.49], [-1.1, 6.07, 12.5], [-5.26, 2.92, 12.53], [0.02, 2.26, 14.31], [-4.27, 6.07, 14.32], [-2.12, 3.03, 14.37], [-2.13, 5.3, 14.37], [-1.01, 5.95, 16.16], [-5.35, 3.03, 16.19], [1.1, 5.31, 16.19], [-3.2, 2.22, 16.22], [-2.15, 5.26, 18.06], [0.05, 2.28, 18.08], [-4.3, 6.07, 18.09], [-2.06, 2.92, 18.11], [-3.18, 2.26, 19.9], [-1.07, 6.07, 19.91], [-5.32, 3.03, 19.95], [1.07, 5.3, 19.96], [-4.21, 5.95, 21.75], [-2.15, 3.03, 21.77], [-2.1, 5.31, 21.78], [-0.0, 2.22, 21.8], [1.06, 5.25, 23.65], [-3.21, 2.22, 23.56], [-1.12, 6.02, 23.71], [-5.3, 2.92, 23.74], [0.0, 2.19, 25.4], [-4.31, 6.08, 25.6], [-2.07, 3.07, 25.29], [-2.17, 5.29, 25.54], [-1.16, 6.0, 27.47], [-5.0, 3.27, 27.21], [1.03, 5.17, 27.28], [-3.07, 2.19, 27.03], [-14.86, 5.29, 6.66], [-10.62, 8.4, 6.75], [-16.68, 6.31, 7.44], [-12.49, 9.33, 7.34], [-13.85, 8.31, 8.7], [-13.94, 6.01, 8.65], [-16.02, 9.05, 8.73], [-11.74, 5.29, 8.8], [-14.93, 12.01, 10.58], [-12.85, 9.11, 10.61], [-14.9, 5.33, 10.6], [-10.7, 8.29, 10.62], [-11.75, 5.26, 12.47], [-13.86, 8.34, 12.49], [-13.91, 6.07, 12.5], [-15.97, 8.98, 12.53], [-10.68, 8.33, 14.31], [-17.07, 6.07, 14.32], [-12.82, 9.1, 14.37], [-14.93, 5.3, 14.37], [-13.81, 5.95, 16.16], [-16.06, 9.1, 16.19], [-11.7, 5.31, 16.19], [-13.91, 8.29, 16.22], [-12.86, 11.33, 18.06], [-10.65, 8.34, 18.08], [-15.01, 12.13, 18.09], [-12.77, 8.98, 18.11], [-13.88, 8.33, 19.9], [-13.87, 6.07, 19.91], [-16.03, 9.1, 19.95], [-11.73, 5.3, 19.96], [-14.92, 12.02, 21.75], [-12.86, 9.1, 21.77], [-14.9, 5.31, 21.78], [-10.71, 8.29, 21.8], [-11.78, 5.25, 23.6], [-13.82, 8.37, 23.68], [-13.94, 6.09, 23.71], [-15.93, 8.98, 23.68], [-10.71, 8.34, 25.42], [-14.91, 12.06, 25.53], [-12.85, 9.19, 25.58], [-14.84, 5.38, 25.66], [-13.68, 6.28, 27.38], [-15.74, 9.08, 26.93], [-11.6, 5.46, 27.27], [-13.71, 8.47, 27.54], [-0.23, 3.46, 50.12], [-14.75, 10.03, 50.94], [-14.32, 11.27, 48.47], [-0.9, 1.47, 48.32], [-0.37, 3.01, 46.03], [-14.79, 9.87, 46.03], [-14.29, 11.35, 43.68], [-0.87, 1.53, 43.68], [-0.37, 3.01, 41.34], [-14.79, 9.87, 41.34], [-14.29, 11.35, 38.99], [-0.87, 1.53, 38.99], [-0.37, 3.01, 36.64], [-14.79, 9.87, 36.64], [-14.29, 11.35, 34.29], [-0.87, 1.53, 34.29], [-0.34, 2.98, 32.03], [-14.8, 9.89, 31.92], [-14.97, 11.53, 29.6], [-0.84, 2.0, 29.55], [-4.51, 4.97, 50.12], [-1.92, 5.48, 50.94], [-1.5, 6.72, 48.47], [-5.17, 2.99, 48.32], [-4.65, 4.53, 46.03], [-1.96, 5.32, 46.03], [-1.46, 6.8, 43.68], [-5.14, 3.05, 43.68], [-4.65, 4.53, 41.34], [-1.96, 5.32, 41.34], [-1.46, 6.8, 38.99], [-5.14, 3.05, 38.99], [-4.65, 4.53, 36.64], [-1.96, 5.32, 36.64], [-1.46, 6.8, 34.29], [-5.14, 3.05, 34.29], [-4.77, 4.45, 31.85], [-2.06, 5.19, 32.13], [-1.22, 6.76, 30.05], [-5.24, 2.71, 29.74], [-8.79, 6.49, 50.12], [-6.2, 6.99, 50.94], [-5.77, 8.24, 48.47], [-9.45, 4.51, 48.32], [-8.92, 6.04, 46.03], [-6.24, 6.84, 46.03], [-5.74, 8.32, 43.68], [-9.42, 4.57, 43.68], [-8.92, 6.04, 41.34], [-6.24, 6.84, 41.34], [-5.74, 8.32, 38.99], [-9.42, 4.57, 38.99], [-8.92, 6.04, 36.64], [-6.24, 6.84, 36.64], [-5.74, 8.32, 34.29], [-9.42, 4.57, 34.29], [-8.87, 6.25, 32.14], [-6.19, 6.87, 31.96], [-5.82, 8.19, 29.51], [-8.85, 4.87, 29.63], [-13.06, 8.01, 50.12], [-10.48, 8.51, 50.94], [-10.05, 9.76, 48.47], [-13.73, 6.02, 48.32], [-13.2, 7.56, 46.03], [-10.51, 8.36, 46.03], [-10.01, 9.83, 43.68], [-13.7, 6.08, 43.68], [-13.2, 7.56, 41.34], [-10.51, 8.36, 41.34], [-10.01, 9.83, 38.99], [-13.7, 6.08, 38.99], [-13.2, 7.56, 36.64], [-10.51, 8.36, 36.64], [-10.01, 9.83, 34.29], [-13.7, 6.08, 34.29], [-13.27, 7.53, 31.78], [-10.51, 8.46, 31.78], [-9.51, 10.16, 29.62], [-14.15, 5.54, 29.85]], "relaxed_positions_A": [[-8.45, 5.29, 6.66], [-6.32, 2.34, 6.75], [-10.28, 6.31, 7.44], [-8.18, 3.26, 7.34], [-7.45, 8.31, 8.7], [-7.54, 6.01, 8.65], [-9.62, 9.05, 8.73], [-5.34, 5.29, 8.8], [-10.62, 5.94, 10.58], [-8.55, 3.04, 10.61], [-8.5, 5.33, 10.6], [-4.29, 8.29, 10.62], [-5.35, 5.26, 12.47], [-7.45, 8.34, 12.49], [-7.5, 6.07, 12.5], [-9.57, 8.98, 12.53], [-6.38, 2.26, 14.31], [-10.67, 6.07, 14.32], [-8.52, 3.03, 14.37], [-8.53, 5.3, 14.37], [-7.41, 5.95, 16.16], [-9.66, 9.1, 16.19], [-5.3, 5.31, 16.19], [-7.51, 8.29, 16.22], [-8.55, 5.26, 18.06], [-6.35, 2.28, 18.08], [-10.71, 6.07, 18.09], [-6.37, 8.98, 18.11], [-7.48, 8.33, 19.9], [-7.47, 6.07, 19.91], [-9.62, 9.1, 19.95], [-5.33, 5.3, 19.96], [-10.61, 5.95, 21.75], [-6.46, 9.1, 21.77], [-8.5, 5.31, 21.78], [-4.3, 8.29, 21.8], [-5.33, 5.26, 23.67], [-7.44, 8.32, 23.67], [-7.48, 6.05, 23.68], [-9.55, 8.98, 23.67], [-6.39, 2.3, 25.58], [-10.59, 6.07, 25.39], [-6.52, 8.98, 25.67], [-8.52, 5.18, 25.49], [-7.58, 5.89, 27.36], [-9.33, 9.36, 26.9], [-5.4, 5.49, 27.49], [-7.57, 8.15, 27.54], [-2.05, 5.29, 6.66], [0.08, 2.34, 6.75], [-3.88, 6.31, 7.44], [-1.78, 3.26, 7.34], [-3.15, 2.24, 8.7], [-1.13, 6.01, 8.65], [-5.32, 2.99, 8.73], [1.06, 5.29, 8.8], [-4.22, 5.94, 10.58], [-2.15, 3.04, 10.61], [-2.1, 5.33, 10.6], [0.01, 2.22, 10.62], [1.05, 5.26, 12.47], [-3.15, 2.28, 12.49], [-1.1, 6.07, 12.5], [-5.26, 2.92, 12.53], [0.02, 2.26, 14.31], [-4.27, 6.07, 14.32], [-2.12, 3.03, 14.37], [-2.13, 5.3, 14.37], [-1.01, 5.95, 16.16], [-5.35, 3.03, 16.19], [1.1, 5.31, 16.19], [-3.2, 2.22, 16.22], [-2.15, 5.26, 18.06], [0.05, 2.28, 18.08], [-4.3, 6.07, 18.09], [-2.06, 2.92, 18.11], [-3.18, 2.26, 19.9], [-1.07, 6.07, 19.91], [-5.32, 3.03, 19.95], [1.07, 5.3, 19.96], [-4.21, 5.95, 21.75], [-2.15, 3.03, 21.77], [-2.1, 5.31, 21.78], [-0.0, 2.22, 21.8], [1.06, 5.25, 23.66], [-3.2, 2.22, 23.56], [-1.11, 6.02, 23.71], [-5.3, 2.92, 23.74], [-0.01, 2.18, 25.42], [-4.29, 6.09, 25.6], [-2.08, 3.08, 25.3], [-2.16, 5.29, 25.55], [-1.14, 6.02, 27.46], [-5.04, 3.26, 27.25], [1.05, 5.18, 27.29], [-3.1, 2.19, 27.03], [-14.86, 5.29, 6.66], [-10.62, 8.4, 6.75], [-16.68, 6.31, 7.44], [-12.49, 9.33, 7.34], [-13.85, 8.31, 8.7], [-13.94, 6.01, 8.65], [-16.02, 9.05, 8.73], [-11.74, 5.29, 8.8], [-14.93, 12.01, 10.58], [-12.85, 9.11, 10.61], [-14.9, 5.33, 10.6], [-10.7, 8.29, 10.62], [-11.75, 5.26, 12.47], [-13.86, 8.34, 12.49], [-13.91, 6.07, 12.5], [-15.97, 8.98, 12.53], [-10.68, 8.33, 14.31], [-17.07, 6.07, 14.32], [-12.82, 9.1, 14.37], [-14.93, 5.3, 14.37], [-13.81, 5.95, 16.16], [-16.06, 9.1, 16.19], [-11.7, 5.31, 16.19], [-13.91, 8.29, 16.22], [-12.86, 11.33, 18.06], [-10.65, 8.34, 18.08], [-15.01, 12.13, 18.09], [-12.77, 8.98, 18.11], [-13.88, 8.33, 19.9], [-13.87, 6.07, 19.91], [-16.03, 9.1, 19.95], [-11.73, 5.3, 19.96], [-14.92, 12.02, 21.75], [-12.86, 9.1, 21.77], [-14.9, 5.31, 21.78], [-10.71, 8.29, 21.8], [-11.77, 5.26, 23.61], [-13.81, 8.38, 23.68], [-13.92, 6.1, 23.7], [-15.93, 8.97, 23.69], [-10.7, 8.34, 25.44], [-14.91, 12.06, 25.54], [-12.83, 9.18, 25.6], [-14.84, 5.38, 25.65], [-13.71, 6.29, 27.37], [-15.77, 9.07, 26.96], [-11.62, 5.47, 27.3], [-13.72, 8.48, 27.54], [-0.23, 3.47, 50.13], [-14.75, 10.04, 50.96], [-14.32, 11.29, 48.49], [-0.9, 1.49, 48.34], [-0.37, 3.02, 46.05], [-14.79, 9.89, 46.05], [-14.29, 11.37, 43.7], [-0.87, 1.55, 43.7], [-0.37, 3.02, 41.35], [-14.79, 9.89, 41.35], [-14.29, 11.37, 39.01], [-0.87, 1.55, 39.01], [-0.37, 3.02, 36.66], [-14.79, 9.89, 36.66], [-14.29, 11.37, 34.31], [-0.87, 1.55, 34.31], [-0.34, 3.0, 32.06], [-14.8, 9.89, 31.96], [-14.97, 11.52, 29.65], [-0.76, 2.01, 29.57], [-4.51, 4.99, 50.13], [-1.92, 5.49, 50.96], [-1.5, 6.74, 48.49], [-5.17, 3.01, 48.34], [-4.65, 4.54, 46.05], [-1.96, 5.34, 46.05], [-1.46, 6.82, 43.7], [-5.14, 3.06, 43.7], [-4.65, 4.54, 41.35], [-1.96, 5.34, 41.35], [-1.46, 6.82, 39.01], [-5.14, 3.06, 39.01], [-4.65, 4.54, 36.66], [-1.96, 5.34, 36.66], [-1.46, 6.82, 34.31], [-5.14, 3.06, 34.31], [-4.77, 4.46, 31.87], [-2.05, 5.22, 32.12], [-1.15, 6.82, 30.06], [-5.24, 2.7, 29.77], [-8.79, 6.51, 50.13], [-6.2, 7.01, 50.96], [-5.77, 8.25, 48.49], [-9.45, 4.52, 48.34], [-8.92, 6.06, 46.05], [-6.24, 6.86, 46.05], [-5.74, 8.33, 43.7], [-9.42, 4.58, 43.7], [-8.92, 6.06, 41.35], [-6.24, 6.86, 41.35], [-5.74, 8.33, 39.01], [-9.42, 4.58, 39.01], [-8.92, 6.06, 36.66], [-6.24, 6.86, 36.66], [-5.74, 8.33, 34.31], [-9.42, 4.58, 34.31], [-8.86, 6.26, 32.16], [-6.18, 6.89, 31.97], [-5.85, 8.24, 29.53], [-8.86, 4.91, 29.62], [-13.06, 8.02, 50.13], [-10.48, 8.53, 50.96], [-10.05, 9.77, 48.49], [-13.73, 6.04, 48.34], [-13.2, 7.57, 46.05], [-10.51, 8.37, 46.05], [-10.01, 9.85, 43.7], [-13.7, 6.1, 43.7], [-13.2, 7.57, 41.35], [-10.51, 8.37, 41.35], [-10.01, 9.85, 39.01], [-13.7, 6.1, 39.01], [-13.2, 7.57, 36.66], [-10.51, 8.37, 36.66], [-10.01, 9.85, 34.31], [-13.7, 6.1, 34.31], [-13.28, 7.52, 31.78], [-10.51, 8.46, 31.8], [-9.53, 10.14, 29.64], [-14.15, 5.53, 29.85]], "largest_force_eV_per_A": 0.047}, "notes_on_the_results": {"warnings": ["The joined cell has next to no gap in r²SCAN, so the offsets depend on how the states there are filled."]}, "run_times": ["structure search with the learned potential PET-MAD and D3 (224 atoms): 416 s on 16 vCPUs (AMD EPYC).", "r²SCAN+rVV10 potentials and edges of a bulk crystal in our DFT code, 2 runs (2 to 12 atoms): 4 to 20 s each on 16 vCPUs (AMD EPYC).", "HSE06 band edges of a bulk crystal in our DFT code, 2 runs (2 to 12 atoms): 9 to 51 s each on 16 vCPUs (AMD EPYC).", "r²SCAN+rVV10 relaxation of a slab in our DFT code (224 atoms): 787 s on 60 vCPUs (Intel Xeon).", "r²SCAN+rVV10 single point of a slab in our DFT code (224 atoms): 327 s on 60 vCPUs (AMD EPYC).", "r²SCAN+rVV10 relaxation of a slab in our DFT code, 2 runs (80 to 144 atoms): 123 to 362 s each on 16 vCPUs (AMD EPYC).", "r²SCAN+rVV10 single point of a slab in our DFT code, 2 runs (80 to 144 atoms): 130 to 293 s each on 16 vCPUs (AMD EPYC, Intel Xeon)."]}